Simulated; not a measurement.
{"title": "B dissolved in θ-TaN, between its sites and at its vacancies", "series": ["B in conducting nitrides, at vacancies", "B in conducting nitrides, between the sites", "Light impurities in θ-TaN, at N vacancies", "Light impurities in θ-TaN, at Ta vacancies", "Light impurities in θ-TaN, between the sites"], "method": "Plane-wave PAW DFT in VASP 6.6.1, in a neutral periodic cell of the ideal crystal, of fixed size, with no spin–orbit coupling. The supercells have no spin, though PBEsol tested the guest's main structures for a moment. The learned potentials PET-OMat-S 1.0 and PET-MAD-S 1.6 proposed structures and shaped the optimiser's steps, and give none of the values. r²SCAN relaxed them with quicker settings: a coarse 2×2×2 k-mesh, a smearing of 0.2 eV, a cutoff of 400 eV, and softer PAW datasets, some with fewer semicore shells. Those also gave the guest's force constants, by central differences with the host held still. Its final energies are single points at 500 eV, with the recommended or harder datasets, on a 5×5×5 mesh in the coarse mesh's density (Harris's energy), extrapolated from a smearing of 0.1 eV to none. For those each structure was given any symmetry that it had within 0.1 Å, and stretched to those datasets' lattice, which was relaxed at 800 eV. r²SCAN+rVV10, PBEsol and RPBE gave single points at those structures on the coarse mesh, stretched to each one's own lattice (for r²SCAN+rVV10 only to first order, by the pressure), and take r²SCAN's correction for the mesh and its force constants. Each relaxed its own gases and elements.", "search": "Each potential relaxed the guest from starts all over the crystal and within 2.8 Å of each vacancy, and shook the lowest forms. Forms with a neighbour of another element in the vacancy, and the guest at that neighbour's site, were also sought. r²SCAN screened the unlike low ones by single points, and relaxed the likeliest. A lower form can be missed, and the guest meets no other defect or guest. Twenty random cases were searched again, harder and from another seed but with the same potentials. They gave no lower interstitial, and one trap that was 0.04 eV lower. ", "definitions": "A solution energy is that of putting one guest atom in the crystal, in the lowest form found, and is positive where that costs energy. It's static unless it has the zero-point energies, of the guest and the gas alone. At a vacancy the guest may take the empty site or lie beside it, and the removed atom joins its own pure element (N₂ gas; body-centred cubic Ta), so those energies are lower in a crystal that is poor in that element, and the sites are not for one equilibrium. A binding energy is that gained when an interstitial guest meets a vacancy that is already there. A solubility is the guests per host atom in equilibrium with 1 bar of each named gas, for an ideal gas and guests that don't meet. Above about −2 it only says how far the guest's activity must fall for the solution to be dilute, and any compound that the guest forms with the host would cap it. Values at a temperature count the guest's own harmonic vibrations and its equivalent places, but not the host's vibrations, expansion, melting or changes of phase, which can be worth a decade or two. A relaxation volume is the defect's swelling of the crystal at a fixed shape: the rise in the cell's pressure times its volume, over the bulk modulus for an even scaling of the perfect crystal. A free crystal's can differ much where the crystal is anisotropic or its atoms shift under pressure, and a small one even in sign. The strain energy is roughly what the even swelling would release, and hasn't been taken off.", "known_errors": "We found no sound measurement for this sort of guest and host, so these values are unchecked. In tests, a still finer mesh moved solution and binding energies by up to 0.07 eV (6%) in eight cases, harder datasets at 600 eV by up to 0.04 eV (1%) in six, and a self-consistent density moved five solution energies by up to 0.03 eV (1%). Seventeen metals' vacancies were within 3% of a second program's. The fine mesh's own correction can be 0.6 eV (20 to 60%), so the other methods, which borrow it, aren't wholly independent. The cell's size wasn't tested. Relaxation volumes come from the coarse mesh, and were up to 12% off for five interstitials, and probably about 20% for copper's vacancy, though one doubtful test gave 50%.", "host": {"name": "θ-TaN", "structure": "WC type", "space_group": "P-6m2 (187)", "r²SCAN lattice constants, Å": [2.94, 2.94, 2.888], "r²SCAN bulk modulus, under a uniform stretch with no relaxation, GPa": 361, "supercell": "128 sites, about 12 Å or more from their images", "formation energy, eV per atom": {"r²SCAN": -1.31, "r²SCAN+rVV10": -1.39, "PBEsol": -1.33, "RPBE": -0.95}, "r²SCAN mean Bader charges, e": {"Ta": 1.62, "N": -1.62}}, "forms": {"as an interstitial": {"solution energy, eV": {"from α-rhombohedral B": {"static": {"r²SCAN": 5.55, "r²SCAN+rVV10": 5.59, "PBEsol": 5.06, "RPBE": 5.02}}, "from B₂H₆, leaving H₂": {"static": {"r²SCAN": 5.67, "r²SCAN+rVV10": 5.62, "PBEsol": 5.12, "RPBE": 5.16}, "with zero-point energies": {"r²SCAN": 5.36, "r²SCAN+rVV10": 5.31, "PBEsol": 4.81, "RPBE": 4.86}}}, "agreement": "r²SCAN, r²SCAN+rVV10, PBEsol and RPBE put the static solution energy from α-rhombohedral B from 5.02 to 5.59 eV, a spread of 10% of r²SCAN's value.", "log₁₀ of the solubility in this form": {"under B₂H₆ and H₂": {"100 °C": {"r²SCAN": -68.6, "r²SCAN+rVV10": -68.3, "PBEsol": -62.0, "RPBE": -61.9}, "400 °C": {"r²SCAN": -35.6, "r²SCAN+rVV10": -35.4, "PBEsol": -32.3, "RPBE": -31.9}, "800 °C": {"r²SCAN": -20.2, "r²SCAN+rVV10": -20.0, "PBEsol": -18.4, "RPBE": -17.9}}}, "r²SCAN's lowest form": {"form": "The guest is on a site of N, 0.19 Å from its centre. An atom of N (1.5 Å from the guest) lies off the sites, or shares one.", "guest's nearest atoms' distances, Å": {"N": [1.53]}, "guest's Bader charge, e": -0.49, "guest's Bader volume, Å³": 8.4, "quanta of the guest's vibrations, meV": [78, 79, 104], "relaxation volume, Å³": 12.5, "strain energy of the fixed cell, eV": 0.13, "atoms around the guest (x y z from it, Å)": "N 1.08 -0.63 -0.89; Ta -0.32 -1.77 -1.41; Ta 1.38 1.16 -1.41; Ta -0.14 -1.68 1.55; Ta 1.38 0.96 1.55; Ta -1.61 0.93 -1.40; Ta -1.56 0.90 1.50; N -0.22 0.12 -2.91; N 2.95 0.16 0.20; N 1.33 -2.64 0.20; N -0.12 0.07 2.99; N -1.65 -2.52 0.09; N 1.36 2.69 0.09; N -3.07 0.08 0.06; N -1.61 2.62 0.06; Ta 2.79 -1.61 -1.30"}, "other low forms": [{"static energy over that form, eV": {"r²SCAN": 0.03, "r²SCAN+rVV10": -0.04, "PBEsol": -0.41, "RPBE": 0.21}, "in r²SCAN": {"form": "The guest lies 1.7 Å from the nearest site, which is one of N.", "guest's nearest atoms' distances, Å": {"N": [1.63, 1.63, 1.63]}, "guest's Bader charge, e": 0.81, "guest's Bader volume, Å³": 4.6, "quanta of the guest's vibrations, meV": [82, 86, 86], "relaxation volume, Å³": 5.7, "strain energy of the fixed cell, eV": 0.03, "atoms around the guest (x y z from it, Å)": "N 1.41 0.81 0.00; N 0.00 -1.63 0.00; N -1.41 0.81 0.00; Ta -1.53 -0.88 -1.50; Ta -1.53 -0.88 1.50; Ta 0.00 1.76 -1.50; Ta 0.00 1.76 1.50; Ta 1.53 -0.88 -1.50; Ta 1.53 -0.88 1.50; N 1.47 0.85 -2.90; N 1.47 0.85 2.90; N 0.00 -1.70 -2.90; N 0.00 -1.70 2.90; N -1.47 0.85 -2.90; N -1.47 0.85 2.90; N -2.94 -1.70 0.00; N 2.94 -1.70 0.00; N 0.00 3.39 0.00"}}]}, "at the N vacancy": {"lone vacancy's formation energy, eV": {"r²SCAN": 5.13, "r²SCAN+rVV10": 5.33, "PBEsol": 5.05, "RPBE": 4.19}, "solution energy, with the making of the vacancy, eV": {"from α-rhombohedral B": {"static": {"r²SCAN": 3.0, "r²SCAN+rVV10": 3.16, "PBEsol": 3.06, "RPBE": 2.17}}, "from B₂H₆, leaving H₂": {"static": {"r²SCAN": 3.12, "r²SCAN+rVV10": 3.2, "PBEsol": 3.12, "RPBE": 2.31}, "with zero-point energies": {"r²SCAN": 2.81, "r²SCAN+rVV10": 2.89, "PBEsol": 2.82, "RPBE": 2.01}}}, "binding energy, eV": {"static": {"r²SCAN": 7.68, "r²SCAN+rVV10": 7.76, "PBEsol": 7.05, "RPBE": 7.04}, "with zero-point energies": {"r²SCAN": 7.68, "r²SCAN+rVV10": 7.75, "PBEsol": 7.04, "RPBE": 7.03}}, "agreement": "r²SCAN, r²SCAN+rVV10, PBEsol and RPBE put the static binding energy from 7.04 to 7.76 eV, a spread of 9% of r²SCAN's value.", "log₁₀ of the vacancies per host atom that would trap half of the guests": {"100 °C": {"r²SCAN": -103.2, "r²SCAN+rVV10": -104.6, "PBEsol": -95.4, "RPBE": -94.5}, "400 °C": {"r²SCAN": -56.9, "r²SCAN+rVV10": -57.7, "PBEsol": -53.0, "RPBE": -52.2}, "800 °C": {"r²SCAN": -35.5, "r²SCAN+rVV10": -36.0, "PBEsol": -33.3, "RPBE": -32.5}}, "in r²SCAN": {"form": "The guest is on a site of N, 0.0 Å from its centre.", "guest's nearest atoms' distances, Å": {"Ta": [2.24, 2.24, 2.24, 2.24, 2.24, 2.24]}, "guest's Bader charge, e": -1.32, "guest's Bader volume, Å³": 10.0, "quanta of the guest's vibrations, meV": [85, 85, 97], "relaxation volume, Å³": 3.8, "strain energy of the fixed cell, eV": 0.01, "atoms around the guest (x y z from it, Å)": "Ta 1.48 0.85 1.44; Ta 1.48 0.85 -1.44; Ta -1.48 0.85 1.44; Ta -1.48 0.85 -1.44; Ta 0.00 -1.71 1.44; Ta 0.00 -1.71 -1.44; N 0.00 0.00 -2.91; N 0.00 0.00 2.91; N 1.48 -2.57 0.00; N -1.49 2.56 0.00; N -1.48 -2.57 0.00; N -2.96 0.00 0.00; N 1.49 2.56 0.00; N 2.96 0.00 0.00"}}, "at the Ta vacancy": {"lone vacancy's formation energy, eV": {"r²SCAN": 3.66, "r²SCAN+rVV10": 3.87, "PBEsol": 3.71, "RPBE": 3.04}, "solution energy, with the making of the vacancy, eV": {"from α-rhombohedral B": {"static": {"r²SCAN": 5.12, "r²SCAN+rVV10": 5.27, "PBEsol": 5.05, "RPBE": 4.58}}, "from B₂H₆, leaving H₂": {"static": {"r²SCAN": 5.25, "r²SCAN+rVV10": 5.3, "PBEsol": 5.11, "RPBE": 4.72}, "with zero-point energies": {"r²SCAN": 4.93, "r²SCAN+rVV10": 4.99, "PBEsol": 4.8, "RPBE": 4.42}}}, "binding energy, eV": {"static": {"r²SCAN": 4.09, "r²SCAN+rVV10": 4.19, "PBEsol": 3.72, "RPBE": 3.48}, "with zero-point energies": {"r²SCAN": 4.09, "r²SCAN+rVV10": 4.19, "PBEsol": 3.72, "RPBE": 3.48}}, "agreement": "r²SCAN, r²SCAN+rVV10, PBEsol and RPBE put the static binding energy from 3.48 to 4.19 eV, a spread of 17% of r²SCAN's value.", "log₁₀ of the vacancies per host atom that would trap half of the guests": {"100 °C": {"r²SCAN": -55.6, "r²SCAN+rVV10": -57.3, "PBEsol": -51.4, "RPBE": -47.4}, "400 °C": {"r²SCAN": -31.0, "r²SCAN+rVV10": -32.0, "PBEsol": -29.0, "RPBE": -26.5}, "800 °C": {"r²SCAN": -19.6, "r²SCAN+rVV10": -20.2, "PBEsol": -18.6, "RPBE": -16.8}}, "in r²SCAN": {"form": "The guest lies 1.3 Å from the nearest site, which is one of Ta. Site with no atom of its own within 0.7 Å: Ta (1.3 Å from the guest).", "guest's nearest atoms' distances, Å": {"N": [1.49, 1.49]}, "guest's Bader charge, e": 1.25, "guest's Bader volume, Å³": 5.1, "quanta of the guest's vibrations, meV": [44, 92, 113], "relaxation volume, Å³": -0.9, "strain energy of the fixed cell, eV": 0.0, "atoms around the guest (x y z from it, Å)": "N -0.57 -1.25 -0.58; N 0.79 1.12 -0.58; Ta -0.62 2.06 0.88; Ta -2.09 -0.49 0.88; Ta 0.92 -0.53 -2.09; N -2.12 1.23 -0.61; N -0.69 -1.38 2.36; N 0.85 1.29 2.36; N 2.39 -1.38 -0.69; Ta -0.63 2.06 -2.05; Ta -2.10 -0.48 -2.05; Ta -0.61 -3.00 0.88; Ta 2.30 2.03 0.88; N -2.10 1.21 2.29"}}}, "run_times": ["a perfect crystal, relaxed in r²SCAN in VASP, 4 runs (1 to 12 atoms): 60 to 417 s each on 32 vCPUs (AMD EPYC, Intel Xeon).", "a perfect crystal, relaxed in PBEsol in VASP, 3 runs (1 to 12 atoms): 65 to 209 s each on 32 vCPUs (AMD EPYC, Intel Xeon).", "a perfect crystal, relaxed in RPBE in VASP, 3 runs (1 to 12 atoms): 53 to 324 s each on 32 vCPUs (AMD EPYC).", "a perfect crystal, relaxed in r²SCAN+rVV10 in VASP, 3 runs (1 to 12 atoms): 73 to 400 s each on 32 vCPUs (AMD EPYC, Intel Xeon).", "a reference gas, relaxed in r²SCAN in VASP, with its vibrations, 3 runs (2 to 8 atoms): 197 to 926 s each on 16 vCPUs (AMD EPYC).", "a reference gas, relaxed in PBEsol in VASP, with its vibrations, 3 runs (2 to 8 atoms): 131 to 347 s each on 16 vCPUs (AMD EPYC).", "a reference gas, relaxed in RPBE in VASP, with its vibrations, 3 runs (2 to 8 atoms): 90 to 338 s each on 16 vCPUs (AMD EPYC).", "a reference gas, relaxed in r²SCAN+rVV10 in VASP, with its vibrations, 3 runs (2 to 8 atoms): 550 to 2,376 s each on 16 vCPUs (AMD EPYC).", "single points in r²SCAN and r²SCAN+rVV10 in VASP, with Bader charges by critic2, and r²SCAN's levels on the fine mesh, 9 runs (127 to 129 atoms): 1,807 to 9,022 s each on 32 vCPUs (AMD EPYC, Intel Xeon).", "a PBEsol single point in VASP, on the coarse mesh, 9 runs (127 to 129 atoms): 561 to 881 s each on 16 vCPUs (AMD EPYC, Intel Xeon).", "a RPBE single point in VASP, on the coarse mesh, 9 runs (127 to 129 atoms): 598 to 1,251 s each on 16 vCPUs (AMD EPYC, Intel Xeon).", "a search for forms and paths with the learned potential PET-OMat-S 1.0, which only proposes structures (129 atoms): 3,941 s on 8 vCPUs (AMD EPYC).", "a search for forms and paths with the learned potential PET-MAD-S 1.6, which only proposes structures (129 atoms): 6,773 s on 8 vCPUs (AMD EPYC).", "the choice of the next runs, with any further paths from the learned potential PET-OMat-S 1.0, 7 runs: 2 to 670 s each on 4 vCPUs (AMD EPYC, Intel Xeon).", "a r²SCAN single point in VASP, to screen a proposed structure, 47 runs (127 to 129 atoms): 464 to 1,293 s each on 16 vCPUs (AMD EPYC, Intel Xeon).", "a r²SCAN relaxation in VASP, with the guest's force constants, 5 runs (128 to 129 atoms): 1,310 to 5,004 s each on 32 vCPUs (AMD EPYC, Intel Xeon).", "a r²SCAN search for a saddle in VASP, with the guest's force constants and a descent to its ends, 3 runs (129 atoms): 1,683 to 7,459 s each on 32 vCPUs (AMD EPYC, Intel Xeon).", "a r²SCAN search for a saddle in VASP, from an elastic band, with the guest's force constants and a descent to its ends (129 atoms): 19,062 s on 32 vCPUs (AMD EPYC).", "PBEsol single points in VASP, with and without spin, 4 runs (128 to 129 atoms): 1,805 to 2,178 s each on 16 vCPUs (AMD EPYC, Intel Xeon).", "a search for single sites' forms with the learned potential PET-MAD-S 1.6, which only proposes structures, 2 runs (127 atoms): 613 to 728 s each on 4 vCPUs (AMD EPYC).", "a search for single sites' forms with the learned potential PET-OMat-S 1.0, which only proposes structures, 2 runs (127 atoms): 407 to 592 s each on 4 vCPUs (AMD EPYC).", "a r²SCAN relaxation in VASP, 2 runs (127 atoms): 755 to 1,007 s each on 32 vCPUs (AMD EPYC, Intel Xeon).", "a search for the guest's forms at a vacancy with the learned potential PET-OMat-S 1.0, which only proposes structures, 4 runs (128 atoms): 117 to 177 s each on 8 vCPUs (AMD EPYC).", "a search for the guest's forms at a vacancy with the learned potential PET-MAD-S 1.6, which only proposes structures, 2 runs (128 atoms): 151 to 201 s each on 8 vCPUs (AMD EPYC)."]}